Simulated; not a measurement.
{"solid": "VF3", "about": "A crystal that was calculated as a possible film or rival in conductors' atomic layer deposition. It may be unstable, or no solid at these temperatures. It was relaxed from 2 structures of databases, of which the lowest goes on, with no shaking. No other forms were searched, so this needn't be the lowest or the usual one.", "method": "Plane-wave PAW DFT, with no Hubbard U or spin–orbit coupling. rev-vdW-DF2 made the structures, and the other functionals are single points on those. Each energy had a search for lower electronic states, and is extrapolated to no smearing. optB88-vdW is close kin to rev-vdW-DF2, so their agreement shows little, and RPBE has no dispersion, which leaves layered and molecular crystals strained or unbound. Every functional's thermal terms come from rev-vdW-DF2's harmonic phonons (by phonopy), at a fixed volume, with no electronic, magnetic or configurational entropy. Melting, sublimation and other changes of phase are ignored.", "lab_check": "This sort of solid hasn't been checked against measurements here.", "formation_in_eV_an_atom": {"from": "solid V and F₂ as an ideal gas at 1 bar", "static_energy": {"rev-vdW-DF2": -2.965, "r²SCAN+rVV10": -3.32, "optB88-vdW": -3.07, "RPBE": -2.78}, "agreement_on_that": "The methods agree on the sign, and range over 0.54 eV an atom, or 18% of their mean.", "enthalpy_at_298_K": {"rev-vdW-DF2": -2.951, "r²SCAN+rVV10": -3.306, "optB88-vdW": -3.056, "RPBE": -2.766}, "free_energy_at_200_°C": {"rev-vdW-DF2": -2.648, "r²SCAN+rVV10": -3.003, "optB88-vdW": -2.753, "RPBE": -2.463}, "free_energy_at_300_°C": {"rev-vdW-DF2": -2.586, "r²SCAN+rVV10": -2.941, "optB88-vdW": -2.691, "RPBE": -2.401}, "free_energy_at_400_°C": {"rev-vdW-DF2": -2.525, "r²SCAN+rVV10": -2.88, "optB88-vdW": -2.63, "RPBE": -2.34}}, "in_rev-vdW-DF2": {"space_group": "R-3c (167)", "begun_in": "C2/c", "volume_in_Å³_an_atom": 12.39, "shortest_distances_in_Å": {"F–F": 2.727, "F–V": 1.937}, "structure": {"cell": {"a_Å": 5.035, "b_Å": 5.035, "c_Å": 5.37, "alpha": 117.955, "beta": 117.955, "gamma": 59.999}, "fractional_positions": "V 0.0000 0.5000 0.5000; V 0.5000 0.0000 0.0000; F 0.6297 0.7500 0.2500; F 0.1297 0.8703 0.7500; F 0.2500 0.3703 0.2500; F 0.3703 0.2500 0.7500; F 0.8703 0.1297 0.2500; F 0.7500 0.6297 0.7500"}, "other_forms": [{"space_group": "R-3c (167)", "higher_by_eV_an_atom": 0.0}], "phonons": {"atoms_in_the_supercell": 48, "highest_in_cm⁻¹_with_no_LO–TO_splitting": 501, "zero_point_energy_in_eV_an_atom": 0.055, "entropy_at_298_K_in_J/K_a_mole_of_formula_units": 86.5}}, "Kohn–Sham_gap_in_eV_on_the_k-mesh,_which_can_miss_the_band_edges_or_a_crossing": {"rev-vdW-DF2": 0.0, "r²SCAN+rVV10": 0.55, "optB88-vdW": 0.0, "RPBE": 0.0}, "moments_in_μB": {"rev-vdW-DF2": {"largest_on_an_atom": 1.84, "net_a_formula_unit": 2.0}, "r²SCAN+rVV10": {"largest_on_an_atom": 1.84, "net_a_formula_unit": 2.0}, "optB88-vdW": {"largest_on_an_atom": 1.84, "net_a_formula_unit": 2.0}, "RPBE": {"largest_on_an_atom": 1.85, "net_a_formula_unit": 2.0}}, "doubts": ["Only collinear magnetic orders that fit this cell were searched. Without a U these functionals describe such a salt's open d shells poorly."], "run_times": ["rev-vdW-DF2 relaxation of a crystal, 2 runs (8 atoms): 7 to 24 s each on 16 vCPUs (Intel Xeon).", "rev-vdW-DF2 single point, with a search for lower electronic states, 2 runs (8 atoms): 17 to 35 s each on 16 vCPUs (AMD EPYC, Intel Xeon).", "r²SCAN+rVV10 single point, with a search for lower electronic states (8 atoms): 303 s on 16 vCPUs (Intel Xeon).", "optB88-vdW single point, with a search for lower electronic states (8 atoms): 12 s on 16 vCPUs (AMD EPYC).", "RPBE single point, with a search for lower electronic states (8 atoms): 15 s on 16 vCPUs (AMD EPYC).", "rev-vdW-DF2 forces for phonopy's finite displacements, in the DFT code (48 atoms): 139 s on 16 vCPUs (AMD EPYC)."]}